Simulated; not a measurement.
{"series": "O replaced by S (9/4 for each (1×1) cell), on bare (001) faces of the class: oxide", "what_changes": "the material, and with it the slab's cell and thickness", "about": "These values are gathered from the members' own records, and the series may have further members that aren't given here. A pair of members is compared in the methods that have both. The methods disagree on it if two put it in opposite orders, each by more than any stated margin, and it's otherwise too close to tell if one is within that margin. Signs are counted likewise. A percentage is null where the mean size is within the margin. Agreement between methods doesn't show that they're right.", "quantities": [{"quantity": "the mean energy of O(surface) + H₂S(g) → S(surface) + H₂O(g), in eV", "methods_and_checks": ["r²SCAN+rVV10, on the lowest structures that a search on learned potentials and DFT's relaxations found. A mean or a change counts from the starting surface. RPBE, rev-vdW-DF2 and HSE06 are single points on the r²SCAN+rVV10 structures and lattice, and of those only rev-vdW-DF2 has dispersion. The cell keeps the untreated lattice, so a modified layer can be strained. Energies have no zero-point, thermal or spin–orbit terms, and none is a barrier. These values haven't been checked against measurements. The starting surface is a rearranged form, which a search with nothing added found below the surface as it was first made."], "members": [{"member": "a rearranged form of bare monoclinic HfO₂(001), at 8.5 per nm²", "note": "Back bonds broken in the cell, besides those of the atoms that were exchanged: 1. Added atoms that lie beneath a neighbour: 1. Atoms other than H, N, O, S and halogens that lie over 1.2 Å from the starting places that they best match: 2 Hf (up to 1.4 Å). New bonds among the surface's own atoms: 2 Hf–O.", "r²SCAN+rVV10": 0.22, "RPBE": 0.39, "rev-vdW-DF2": 0.25, "HSE06": 0.24}, {"member": "a rearranged form of bare monoclinic ZrO₂(001), at 8.4 per nm²", "note": "Back bonds broken in the cell, besides those of the atoms that were exchanged: 2. Added atoms that lie beneath a neighbour: 1. Atoms other than H, N, O, S and halogens that lie over 1.2 Å from the starting places that they best match: 1 Zr (up to 1.4 Å). New bonds among the surface's own atoms: 2 Zr–O. These changes count from the rearranged start. Of the back bonds of the surface as it was first made it breaks fewer (1), so some may only undo that rearrangement.", "r²SCAN+rVV10": 0.18, "RPBE": 0.39, "rev-vdW-DF2": 0.22, "HSE06": 0.23}], "agreement": {"margin": 0.03, "all methods": {"on_each_member's_sign": {"agree": 2, "disagree": 0}, "on_each_pair's_order": {"agree": 0, "disagree": 0, "too_close_to_tell": 1}}, "RPBE against r²SCAN+rVV10": {"on_each_member's_sign": {"agree": 2, "disagree": 0}, "on_each_pair's_order": {"agree": 0, "disagree": 0, "too_close_to_tell": 1}, "mean_difference": 0.19, "mean_absolute_difference_as_percent_of_the_mean_size": 95.0, "mean_absolute_difference_in_changes_between_members_as_percent_of_their_mean_size": 100.0}, "rev-vdW-DF2 against r²SCAN+rVV10": {"on_each_member's_sign": {"agree": 2, "disagree": 0}, "on_each_pair's_order": {"agree": 0, "disagree": 0, "too_close_to_tell": 1}, "mean_difference": 0.035, "mean_absolute_difference_as_percent_of_the_mean_size": 17.5, "mean_absolute_difference_in_changes_between_members_as_percent_of_their_mean_size": 25.0}, "HSE06 against r²SCAN+rVV10": {"on_each_member's_sign": {"agree": 2, "disagree": 0}, "on_each_pair's_order": {"agree": 0, "disagree": 0, "too_close_to_tell": 1}, "mean_difference": 0.035, "mean_absolute_difference_as_percent_of_the_mean_size": 17.5, "mean_absolute_difference_in_changes_between_members_as_percent_of_their_mean_size": 75.0}}}, {"quantity": "the rise of the vacuum level over the slab's inside, in eV", "methods_and_checks": ["r²SCAN+rVV10, on the lowest structures that a search on learned potentials and DFT's relaxations found. A mean or a change counts from the starting surface. RPBE, rev-vdW-DF2 and HSE06 are single points on the r²SCAN+rVV10 structures and lattice, and of those only rev-vdW-DF2 has dispersion. The cell keeps the untreated lattice, so a modified layer can be strained. Energies have no zero-point, thermal or spin–orbit terms, and none is a barrier. These values haven't been checked against measurements. The starting surface is a rearranged form, which a search with nothing added found below the surface as it was first made. A rebuilt layer's shift of levels depends on the structure that its search ended in, which all the methods share. In 76 such layers a second search moved it by a mean 22% (0.24 eV) in r²SCAN+rVV10, and by up to 2 eV, with a change of sign. It moved 78 plain overlayers' shifts by a mean 4%, and seven of those by 0.05 to 0.5 eV."], "members": [{"member": "a rearranged form of bare monoclinic HfO₂(001), at 8.5 per nm²", "r²SCAN+rVV10": 0.91, "RPBE": 0.91, "rev-vdW-DF2": 0.77, "HSE06": 0.92}, {"member": "a rearranged form of bare monoclinic ZrO₂(001), at 8.4 per nm²", "r²SCAN+rVV10": 0.96, "RPBE": 0.95, "rev-vdW-DF2": 0.81, "HSE06": 0.94}], "agreement": {"margin": 0.03, "all methods": {"on_each_member's_sign": {"agree": 2, "disagree": 0}, "on_each_pair's_order": {"agree": 0, "disagree": 0, "too_close_to_tell": 1}}, "RPBE against r²SCAN+rVV10": {"on_each_member's_sign": {"agree": 2, "disagree": 0}, "on_each_pair's_order": {"agree": 1, "disagree": 0}, "mean_difference": -0.005, "mean_absolute_difference_as_percent_of_the_mean_size": 0.5, "mean_absolute_difference_in_changes_between_members_as_percent_of_their_mean_size": 20.0}, "rev-vdW-DF2 against r²SCAN+rVV10": {"on_each_member's_sign": {"agree": 2, "disagree": 0}, "on_each_pair's_order": {"agree": 1, "disagree": 0}, "mean_difference": -0.145, "mean_absolute_difference_as_percent_of_the_mean_size": 15.5, "mean_absolute_difference_in_changes_between_members_as_percent_of_their_mean_size": 20.0}, "HSE06 against r²SCAN+rVV10": {"on_each_member's_sign": {"agree": 2, "disagree": 0}, "on_each_pair's_order": {"agree": 0, "disagree": 0, "too_close_to_tell": 1}, "mean_difference": -0.005, "mean_absolute_difference_as_percent_of_the_mean_size": 1.6, "mean_absolute_difference_in_changes_between_members_as_percent_of_their_mean_size": 60.0}}}]}